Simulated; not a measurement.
{"material": "I4₁/amd ScVO₄(100) on I4₁/amd HfSiO₄(100)", "family": "junctions of semiconductors and insulators", "design": {"substrate": "HfSiO4", "film": "ScVO4", "fit": 1}, "method": "One abrupt interface between two stoichiometric slabs in vacuum, at 0 K, with the film strained to the substrate. Indices are on the axes of each space group's standard setting. Each crystal was relaxed beforehand in r²SCAN+rVV10 in VASP. The learned potential PET-MAD ranked its faces and endings, and with D3 chose the arrangement, and but for magnetic metals and some other magnets set the film's thinning and inner displacements and each slab's far face, which DFT holds as they are. r²SCAN+rVV10 in our DFT code (PAW, 480 eV, dipole correction) relaxed up to 6 Å on each side of the interface, and the same atoms of each slab alone, for up to three pairs of endings. The values are those of the pair with the highest work of separation less the cost of its two cuts, which is the potential's less what the bare slabs gain in DFT. Band edges are those of the unstrained bulk crystals in HSE06, plus any spin–orbit shift from r²SCAN in VASP, lined up by the atoms' potentials in each slab's middle, and followed to the interface along any field there.", "check_against_measurements": {"summary": "The valence offsets were compared with published measurements on 103 pairs, whatever face was measured, and the conduction offsets on 40, many of them derived from measured gaps. They were 0.91 and 0.93 eV off (root mean square). Half of the valence offsets were within 0.38 eV, but 19 missed by over 1 eV, and the worst by 3.9 eV. Sorted afterwards, those with a face that is said to be made neutral by a partly filled plane, or with a warning of a field, did no better than predicting no change, and those with a gap of over 6 eV were about 1.2 eV off. The work and the dipole are unchecked. About a fifth of the library was added after this comparison: most of its magnets, ordered alloys and semimetals, every crystal of over 24 atoms, and those with Pr, Nd or a noble gas.", "properties": {"valence offset": {"bar": "missed, with a mean error in a change of 0.92 eV, against a bar of 0.35 and 1.76 for predicting no change", "least_change_taken_as_resolved": "0.95 eV"}, "conduction offset": {"bar": "missed, with a mean error in a change of 0.70 eV, against a bar of 0.35 and 1.42 for predicting no change", "least_change_taken_as_resolved": "0.95 eV"}}}, "warnings": ["Nothing tests how far the two crystals would react in time, or whether this interface could be grown. Other faces, endings or oxygen contents can give very different values."], "substrate": {"formula": "HfSiO4", "space_group": "I4_1/amd", "lattice_lengths_A": [6.557, 6.557, 5.963], "face": "(100)", "cells_in_the_ending": 1, "outer_planes_before_relaxing": "O₂, Hf₂Si₂O₄ at 1.2 Å, O₂ at 2.4 Å", "on_the_relaxed_bare_face": "each element's outermost atom lies at a depth of 0.0 Å for O, 1.1 Å for Si and 1.2 Å for Hf", "hse06_gap_eV": 7.29, "r2scan_rvv10_gap_without_spin_orbit_coupling_eV": 6.06, "spin_orbit_coupling_included": true, "bare_ionisation_energy_eV": 9.16, "bare_electron_affinity_eV": 1.87}, "film": {"formula": "ScVO4", "space_group": "I4_1/amd", "lattice_lengths_A": [6.775, 6.775, 6.118], "face": "(100)", "cells_in_the_ending": 1, "outer_planes_before_relaxing": "O₂, Sc₂V₂O₄ at 1.3 Å, O₂ at 2.6 Å", "on_the_relaxed_bare_face": "each element's outermost atom lies at a depth of 0.0 Å for O, 1.2 Å for V and 1.3 Å for Sc", "note": "The lattice lengths are the unstrained crystal's, and the bare levels the strained film's.", "hse06_gap_eV": 4.14, "r2scan_rvv10_gap_without_spin_orbit_coupling_eV": 2.99, "spin_orbit_coupling_included": false, "bare_ionisation_energy_eV": 8.88, "bare_electron_affinity_eV": 4.74}, "fit": "1 cell of ScVO₄(100) on 1 of HfSiO₄(100), with [001] along [001], in 39.1 Å² and 144 atoms; the film is strained by −2.5% and −3.2% in the plane and +2.2% along its normal", "values": {"valence_offset_eV": 0.1, "conduction_offset_eV": -3.05, "work_of_separation_J_per_m2": 2.07, "shortest_distance_across_A": 2.1, "interface_dipole_eV": -0.17, "alignment": "between types I and II, as the two valence edges are nearly level"}, "standard_errors": {}, "definitions": {"valence_offset_eV": "The film's valence edge less the substrate's.", "conduction_offset_eV": "The film's conduction edge less the substrate's.", "work_of_separation_J_per_m2": "The energy to part the interface into two relaxed slabs, with the film still strained.", "shortest_distance_across_A": "The shortest distance between an atom of the substrate and one of the film.", "interface_dipole_eV": "How far joining raises the film's levels against the substrate's, from where a common vacuum level puts them."}, "search": ["the learned potential PET-MAD, with D3's dispersion, relaxed 32 placings, and has a work of separation of 2.00 J/m² for this one", "HfSiO₄ ends, before relaxing and in one cell of its face, in O₂, Hf₂Si₂O₄ at 1.2 Å, O₂ at 2.4 Å", "ScVO₄ ends, before relaxing and in one cell of its face, in O₂, Sc₂V₂O₄ at 1.3 Å, O₂ at 2.6 Å"], "other_endings": [], "bonding": "shortest distance across 2.10 Å (Sc–O, the film's atom first); contacts within 1.17 times their covalent radii and 0.7 Å of both atoms' shortest: Sc–O 5.1 per nm² at 2.10 Å, O–Hf 5.1 per nm² at 2.12 Å", "structure": {"cell_A": [[5.963, 0.0, 0.0], [0.0, 6.557, 0.0], [0.0, 0.0, 53.76]], "symbols": "O O Hf Hf Si Si O O O O O O O O Hf Hf Si Si O O O O O O O O Hf Hf Si Si O O O O O O O O Hf Hf Si Si O O O O O O O O Hf Hf Si Si O O O O O O O O Hf Hf Si Si O O O O O O O O Sc Sc V V O O O O O O O O Sc Sc V V O O O O O O O O Sc Sc V V O O O O O O O O Sc Sc V V O O O O O O O O Sc Sc V V O O O O O O O O Sc Sc V V O O O O O O", "substrate_atoms": 72, "positions_from_the_learned_potential_A": [[4.72, 3.28, 7.14], [5.71, 0.0, 7.14], [1.42, 6.56, 8.38], [3.05, 3.28, 8.38], [5.93, 3.28, 8.2], [4.51, 6.55, 8.2], [1.11, 2.09, 8.2], [3.36, 1.18, 8.2], [1.11, 4.46, 8.19], [3.36, 5.37, 8.19], [5.49, 6.56, 9.55], [4.95, 3.28, 9.55], [1.88, 6.56, 10.4], [2.59, 3.28, 10.4], [4.49, 3.28, 11.6], [5.94, 6.56, 11.6], [2.97, 6.56, 11.61], [1.5, 3.28, 11.61], [4.04, 5.34, 11.61], [0.43, 4.49, 11.61], [4.04, 1.21, 11.61], [0.43, 2.06, 11.61], [2.57, 3.28, 12.82], [1.9, 6.56, 12.82], [4.89, 3.28, 13.68], [5.55, 6.56, 13.68], [1.49, 6.56, 14.89], [2.98, 3.28, 14.89], [0.0, 3.28, 14.89], [4.47, 6.56, 14.89], [1.08, 2.07, 14.89], [3.4, 1.21, 14.89], [1.08, 4.49, 14.89], [3.4, 5.34, 14.89], [5.55, 0.0, 16.1], [4.89, 3.28, 16.1], [1.9, 6.56, 16.95], [2.57, 3.28, 16.95], [4.47, 3.28, 18.17], [0.0, 6.56, 18.17], [2.98, 6.56, 18.17], [1.49, 3.28, 18.17], [4.06, 5.34, 18.17], [0.41, 4.49, 18.17], [4.06, 1.21, 18.17], [0.41, 2.07, 18.17], [2.57, 3.28, 19.38], [1.9, 6.56, 19.38], [4.89, 3.28, 20.23], [5.55, 6.56, 20.23], [1.5, 0.0, 21.46], [2.98, 3.28, 21.46], [5.96, 3.28, 21.45], [4.48, 6.56, 21.45], [1.07, 2.07, 21.45], [3.4, 1.21, 21.45], [1.07, 4.49, 21.45], [3.4, 5.35, 21.45], [5.55, 6.56, 22.66], [4.88, 3.28, 22.66], [1.92, 6.56, 23.52], [2.55, 3.28, 23.52], [4.45, 3.28, 24.73], [0.03, 0.0, 24.73], [2.99, 6.56, 24.75], [1.48, 3.28, 24.75], [4.07, 5.35, 24.74], [0.41, 4.49, 24.74], [4.06, 1.21, 24.73], [0.41, 2.07, 24.74], [2.55, 3.28, 25.96], [1.92, 0.0, 25.96], [1.73, 0.0, 46.62], [2.74, 3.28, 46.61], [4.49, 3.28, 45.27], [5.94, 0.0, 45.26], [2.9, 0.0, 45.45], [1.56, 3.28, 45.45], [4.07, 1.26, 45.51], [0.4, 2.02, 45.51], [4.07, 5.3, 45.5], [0.4, 4.54, 45.5], [2.53, 3.28, 44.04], [1.94, 0.0, 44.04], [4.87, 3.28, 43.23], [5.56, 0.01, 43.23], [1.56, 0.01, 41.94], [2.91, 3.28, 41.93], [5.92, 3.28, 41.9], [4.51, 0.01, 41.9], [1.06, 4.56, 41.9], [3.4, 5.28, 41.9], [1.06, 2.0, 41.9], [3.4, 1.28, 41.9], [5.54, 0.01, 40.59], [4.88, 3.28, 40.59], [1.9, 0.01, 39.8], [2.56, 3.29, 39.8], [4.52, 3.28, 38.46], [5.9, 0.01, 38.46], [2.93, 0.01, 38.46], [1.53, 3.29, 38.46], [4.05, 1.27, 38.47], [0.41, 2.02, 38.46], [4.05, 5.3, 38.46], [0.4, 4.55, 38.46], [2.56, 3.28, 37.13], [1.9, 0.01, 37.13], [4.88, 3.28, 36.34], [5.54, 0.01, 36.34], [1.54, 0.01, 35.0], [2.92, 3.28, 35.0], [5.91, 3.29, 35.0], [4.51, 0.01, 35.0], [1.07, 4.55, 35.0], [3.39, 5.3, 35.0], [1.07, 2.02, 35.0], [3.38, 1.27, 35.0], [5.54, 0.01, 33.67], [4.88, 3.28, 33.67], [1.9, 0.01, 32.87], [2.56, 3.29, 32.88], [4.52, 3.28, 31.57], [5.91, 0.01, 31.57], [2.93, 0.01, 31.54], [1.53, 3.29, 31.54], [4.04, 1.28, 31.55], [0.42, 2.01, 31.55], [4.04, 5.28, 31.55], [0.42, 4.56, 31.55], [2.55, 3.28, 30.2], [1.91, 0.0, 30.2], [4.91, 3.28, 29.45], [5.52, 0.0, 29.46], [1.57, 0.0, 28.05], [2.9, 3.28, 28.05], [5.92, 3.28, 28.13], [4.51, 0.0, 28.13], [1.06, 4.56, 28.1], [3.41, 5.28, 28.1], [1.06, 2.0, 28.11], [3.41, 1.28, 28.11], [5.58, 0.0, 26.8], [4.85, 3.28, 26.8]], "relaxed_positions_A": [[4.72, 3.28, 7.14], [5.71, 0.0, 7.14], [1.42, 6.56, 8.38], [3.05, 3.28, 8.38], [5.93, 3.28, 8.2], [4.51, 6.55, 8.2], [1.11, 2.09, 8.2], [3.36, 1.18, 8.2], [1.11, 4.46, 8.19], [3.36, 5.37, 8.19], [5.49, 6.56, 9.55], [4.95, 3.28, 9.55], [1.88, 6.56, 10.4], [2.59, 3.28, 10.4], [4.49, 3.28, 11.6], [5.94, 6.56, 11.6], [2.97, 6.56, 11.61], [1.5, 3.28, 11.61], [4.04, 5.34, 11.61], [0.43, 4.49, 11.61], [4.04, 1.21, 11.61], [0.43, 2.06, 11.61], [2.57, 3.28, 12.82], [1.9, 6.56, 12.82], [4.89, 3.28, 13.68], [5.55, 6.56, 13.68], [1.49, 6.56, 14.89], [2.98, 3.28, 14.89], [0.0, 3.28, 14.89], [4.47, 6.56, 14.89], [1.08, 2.07, 14.89], [3.4, 1.21, 14.89], [1.08, 4.49, 14.89], [3.4, 5.34, 14.89], [5.55, 0.0, 16.1], [4.89, 3.28, 16.1], [1.9, 6.56, 16.95], [2.57, 3.28, 16.95], [4.47, 3.28, 18.17], [0.0, 6.56, 18.17], [2.98, 6.56, 18.17], [1.49, 3.28, 18.17], [4.06, 5.34, 18.17], [0.41, 4.49, 18.17], [4.06, 1.21, 18.17], [0.41, 2.07, 18.17], [2.57, 3.28, 19.38], [1.9, 6.56, 19.38], [4.89, 3.28, 20.23], [5.55, 6.56, 20.23], [1.49, 0.0, 21.45], [2.98, 3.28, 21.45], [5.96, 3.28, 21.45], [4.48, 6.56, 21.45], [1.07, 2.07, 21.45], [3.4, 1.21, 21.45], [1.07, 4.49, 21.45], [3.4, 5.34, 21.45], [5.55, 6.56, 22.66], [4.88, 3.28, 22.66], [1.92, 6.56, 23.52], [2.55, 3.28, 23.52], [4.44, 3.28, 24.72], [0.03, 0.0, 24.72], [2.99, 6.56, 24.75], [1.48, 3.28, 24.75], [4.07, 5.35, 24.74], [0.41, 4.49, 24.74], [4.07, 1.21, 24.74], [0.41, 2.07, 24.74], [2.55, 3.28, 25.96], [1.93, 0.0, 25.96], [1.73, -0.0, 46.61], [2.75, 3.28, 46.6], [4.5, 3.28, 45.26], [5.94, 0.0, 45.25], [2.91, 0.0, 45.44], [1.57, 3.28, 45.44], [4.08, 1.26, 45.49], [0.4, 2.02, 45.5], [4.08, 5.3, 45.49], [0.4, 4.54, 45.49], [2.53, 3.27, 44.03], [1.94, 0.0, 44.03], [4.87, 3.28, 43.22], [5.56, 0.0, 43.22], [1.56, 0.0, 41.93], [2.91, 3.28, 41.92], [5.92, 3.28, 41.89], [4.51, 0.0, 41.89], [1.06, 4.56, 41.89], [3.41, 5.28, 41.89], [1.06, 2.0, 41.89], [3.4, 1.28, 41.89], [5.55, 0.0, 40.58], [4.88, 3.28, 40.58], [1.9, 0.0, 39.78], [2.57, 3.28, 39.79], [4.52, 3.28, 38.45], [5.91, 0.0, 38.45], [2.93, 0.0, 38.45], [1.53, 3.28, 38.45], [4.06, 1.27, 38.45], [0.41, 2.02, 38.45], [4.06, 5.29, 38.45], [0.4, 4.55, 38.45], [2.57, 3.28, 37.12], [1.9, 0.0, 37.12], [4.88, 3.28, 36.32], [5.55, 0.0, 36.32], [1.54, 0.0, 34.99], [2.93, 3.28, 34.99], [5.92, 3.28, 34.99], [4.51, 0.0, 34.99], [1.08, 4.55, 34.99], [3.39, 5.29, 34.99], [1.07, 2.02, 34.99], [3.39, 1.27, 34.99], [5.55, 0.0, 33.65], [4.88, 3.28, 33.66], [1.9, 0.0, 32.86], [2.57, 3.28, 32.86], [4.52, 3.28, 31.56], [5.91, 0.0, 31.56], [2.93, 0.0, 31.53], [1.53, 3.28, 31.53], [4.04, 1.28, 31.54], [0.42, 2.0, 31.54], [4.04, 5.28, 31.54], [0.42, 4.56, 31.54], [2.56, 3.28, 30.19], [1.91, 0.0, 30.19], [4.91, 3.28, 29.46], [5.52, 0.0, 29.46], [1.57, 0.0, 28.04], [2.9, 3.28, 28.04], [5.92, 3.28, 28.13], [4.51, 0.0, 28.13], [1.06, 4.56, 28.11], [3.41, 5.28, 28.1], [1.06, 2.0, 28.11], [3.41, 1.28, 28.1], [5.58, 0.0, 26.8], [4.85, 3.28, 26.8]], "largest_force_eV_per_A": 0.01}, "notes_on_the_results": {"warnings": ["In the slab of ScVO₄, the elements' potentials have shifted from the bulk's by amounts that differ by 0.41 eV, and their mean places its edges."]}, "run_times": ["structure search with the learned potential PET-MAD and D3 (144 atoms): 329 s on 16 vCPUs (Intel Xeon).", "r²SCAN+rVV10 potentials and edges of a bulk crystal in our DFT code, 2 runs (12 atoms): 7 s each on 16 vCPUs (AMD EPYC).", "HSE06 band edges of a bulk crystal in our DFT code, 2 runs (12 atoms): 10 to 29 s each on 16 vCPUs (AMD EPYC, Intel Xeon).", "r²SCAN+rVV10 relaxation of a slab in our DFT code, 3 runs (72 to 144 atoms): 72 to 826 s each on 16 vCPUs (AMD EPYC).", "r²SCAN+rVV10 single point of a slab in our DFT code, 3 runs (72 to 144 atoms): 42 to 180 s each on 16 vCPUs (AMD EPYC)."]}